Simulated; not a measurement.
{"series": "Pairs of an interstitial Cu with a defect on a site of O in α-Al2O3, at the charge 0", "what_changes": "the partner", "about": "These values are gathered from the members' own records, and the series may have further members that aren't given here. A pair of members is compared in the methods that have both. The methods disagree on it if two put it in opposite orders, each by more than any stated margin, and it's otherwise too close to tell if one is within that margin. Signs are counted likewise. A percentage is null where the mean size is within the margin. Agreement between methods doesn't show that they're right.", "quantities": [{"quantity": "the relaxation volume, in Å³", "methods_and_checks": ["Plane-wave PAW DFT, from supercells' stresses, with each method on its own lattice. Against measurements, and as a share of their mean size, HSE06 missed the volumes of 12 dopants in Si, Ge, GaAs and diamond by 20% on average, the pressure shifts of 16 levels in Si, Ge, GaAs and InP by 19%, and the traceless dipoles of 6 defects in Si and diamond by 26%, with every clear sign right. Most of those levels' shifts are largely the band's own. No other host was checked, and so no oxide or nitride."], "members": [{"member": "C on a site of O", "HSE06": 15.8, "DD-r²SCAN": 15.5, "r²SCAN": 15.9}, {"member": "N on a site of O", "HSE06": 12.5, "DD-r²SCAN": 12.1, "r²SCAN": 12.7}], "agreement": {"margin": 0.7, "all methods": {"on_each_member's_sign": {"agree": 2, "disagree": 0}, "on_each_pair's_order": {"agree": 1, "disagree": 0}}, "DD-r²SCAN against HSE06": {"on_each_member's_sign": {"agree": 2, "disagree": 0}, "on_each_pair's_order": {"agree": 1, "disagree": 0}, "mean_difference": -0.35, "mean_absolute_difference_as_percent_of_the_mean_size": 2.5, "mean_absolute_difference_in_changes_between_members_as_percent_of_their_mean_size": 3.0}, "r²SCAN against HSE06": {"on_each_member's_sign": {"agree": 2, "disagree": 0}, "on_each_pair's_order": {"agree": 1, "disagree": 0}, "mean_difference": 0.15, "mean_absolute_difference_as_percent_of_the_mean_size": 1.1, "mean_absolute_difference_in_changes_between_members_as_percent_of_their_mean_size": 3.0}}}]}